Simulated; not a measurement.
{"material": "Im-3m Ta(111) on P6₃/mmc Sc₂O₂S(0001)", "family": "metals on semiconductors and insulators", "design": {"substrate": "Sc2O2S", "film": "Ta", "fit": 1}, "method": "One abrupt interface between two stoichiometric slabs in vacuum, at 0 K, with the film strained to the substrate. Indices are on the axes of each space group's standard setting. Each crystal was relaxed beforehand in r²SCAN+rVV10 in VASP. The learned potential PET-MAD ranked its faces and endings, and with D3 chose the arrangement, and but for magnetic metals and some other magnets set the film's thinning and inner displacements and each slab's far face, which DFT holds as they are. r²SCAN+rVV10 in our DFT code (PAW, 480 eV, dipole correction) relaxed up to 6 Å on each side of the interface, and the same atoms of each slab alone, for up to three pairs of endings. The values are those of the pair with the highest work of separation less the cost of its two cuts, which is the potential's less what the bare slabs gain in DFT. Band edges are those of the unstrained bulk crystals in HSE06, plus any spin–orbit shift from r²SCAN in VASP, lined up by the atoms' potentials in each slab's middle, and followed to the interface along any field there.", "check_against_measurements": {"summary": "The barriers were compared with published measurements on 249 pairs, whatever face was measured and with a pair's two barriers related by its measured gap, and were 0.45 eV off for electrons and 0.53 for holes (root mean square), with the largest misses on wide gaps. Their differences between two substrates under one metal beat predicting none, though for electrons only narrowly without the gaps of over 5 eV, but those between two metals on one substrate didn't: they were 0.44 eV off against 0.38, though 70% of those measured at 0.2 eV or more had the right sign. The works were compared with those of 62 pairs, mostly from liquid drops on ceramics or glass and then raised by 28% (the median by which the solid metals' calculated surface energies exceed their liquids' measured surface tensions), and were 0.76 J/m² too high on average, most of all on nitrides, SiC and diamond, and their differences were worse than predicting none (1.04 against 0.54 J/m²). The dipole is unchecked. Where two metals' barriers were calculated to differ by 0.65 eV or more, the measured difference was typically a third of that, so a ranking of metals is the calculation's, and may not hold in real contacts. The 25 electron barriers that were calculated at 0.6 eV or less, with 1.5 eV or more for holes, were 0.5 eV too low on average. About a fifth of the library was added after this comparison: most of its magnets, ordered alloys and semimetals, every crystal of over 24 atoms, and those with Pr, Nd or a noble gas. Eleven electron barriers with those metals, seven of them Cr's, were then 0.77 eV off, or 0.43 without Cr on BN, which was 2.2 eV too low. Three more were stopped unfinished.", "properties": {"electron barrier": {"bar": "missed, with an error in a change of substrate of 0.63 eV, against a bar of 0.40 and 1.31 for predicting no change", "least_change_taken_as_resolved": "0.65 eV"}, "hole barrier": {"bar": "missed, with an error in a change of substrate of 0.80 eV, against a bar of 0.40 and 1.71 for predicting no change", "least_change_taken_as_resolved": "0.8 eV"}}, "failed": {"a barrier's change between two metals on one substrate": "an error of 0.44 eV, against a bar of 0.40 and 0.38 for predicting no change", "work of separation": "an error in a change of 1.04 J/m², against a bar of 0.45 and 0.54 for predicting no change"}}, "known_limit": "Against measurements of liquid metals on crystals with a gap, this method's works of separation did worse than predicting no change. They are those of ideal, clean faces, and can be many times the measured ones, above all on diamond, SiC and nitrides.", "warnings": ["Nothing tests how far the two crystals would react in time, or whether this interface could be grown. Other faces, endings or oxygen contents can give very different values."], "substrate": {"formula": "Sc2O2S", "space_group": "P6_3/mmc", "lattice_lengths_A": [3.527, 3.527, 12.538], "face": "(0001)", "cells_in_the_ending": 1, "outer_planes_before_relaxing": "O, Sc at 0.5 Å, S at 2.3 Å", "on_the_relaxed_bare_face": "each element's outermost atom lies at a depth of 0.0 Å for O, 0.6 Å for Sc and 2.4 Å for S", "hse06_gap_eV": 3.24, "r2scan_rvv10_gap_without_spin_orbit_coupling_eV": 2.39, "spin_orbit_coupling_included": false, "bare_ionisation_energy_eV": 5.94, "bare_electron_affinity_eV": 2.7}, "film": {"formula": "Ta", "space_group": "Im-3m", "lattice_lengths_A": [3.294, 3.294, 3.294], "face": "(111)", "cells_in_the_ending": 1, "outer_planes_before_relaxing": "Ta, Ta at 1.0 Å, Ta at 1.9 Å, Ta at 2.9 Å", "note": "The lattice lengths are the unstrained crystal's, and the bare levels the strained film's.", "bare_work_function_eV": 3.95}, "fit": "4 cells of Ta(111) on 7 of Sc₂O₂S(0001), with [01-1] along [5-4-10], in 75.4 Å² and 157 atoms; the film is strained by +0.2% and +0.2% in the plane and −0.1% along its normal", "values": {"electron_barrier_eV": 0.76, "hole_barrier_eV": 2.48, "work_of_separation_J_per_m2": 1.83, "shortest_distance_across_A": 2.01, "interface_dipole_eV": 0.5}, "standard_errors": {}, "definitions": {"electron_barrier_eV": "The substrate's conduction edge less the Fermi level.", "hole_barrier_eV": "The Fermi level less the substrate's valence edge.", "work_of_separation_J_per_m2": "The energy to part the interface into two relaxed slabs, with the film still strained.", "shortest_distance_across_A": "The shortest distance between an atom of the substrate and one of the film.", "interface_dipole_eV": "How far joining raises the film's levels against the substrate's, from where a common vacuum level puts them."}, "search": ["the learned potential PET-MAD, with D3's dispersion, relaxed 32 placings, and has a work of separation of 2.18 J/m² for this one", "Sc₂O₂S ends, before relaxing and in one cell of its face, in O, Sc at 0.5 Å, S at 2.3 Å"], "other_endings": [], "bonding": "shortest distance across 2.01 Å (Ta–O, the film's atom first); contacts within 1.17 times their covalent radii and 0.7 Å of both atoms' shortest: Ta–O 13.3 per nm² at 2.01–2.39 Å, Ta–Sc 5.3 per nm² at 2.75–3.69 Å", "structure": {"cell_A": [[-1.764, 9.164, 0.0], [-7.055, -6.11, 0.0], [0.0, 0.0, 43.2]], "symbols": "O Sc S Sc O O Sc S Sc O O Sc S Sc O O Sc S Sc O O Sc S Sc O O Sc S Sc O O Sc S Sc O O Sc S Sc O O Sc S Sc O O Sc S Sc O O Sc S Sc O O Sc S Sc O O Sc S Sc O O Sc S Sc O O Sc S Sc O O Sc S Sc O O Sc S Sc O O Sc S Sc O O Sc S Sc O O Sc S Sc O O Sc S Sc O Ta Ta Ta Ta Ta Ta Ta Ta Ta Ta Ta Ta Ta Ta Ta Ta Ta Ta Ta Ta Ta Ta Ta Ta Ta Ta Ta Ta Ta Ta Ta Ta Ta Ta Ta Ta Ta Ta Ta Ta Ta Ta Ta Ta Ta Ta Ta Ta Ta Ta Ta Ta", "substrate_atoms": 105, "positions_from_the_learned_potential_A": [[-5.29, -1.02, 6.65], [-3.53, -2.04, 7.23], [-5.3, -3.06, 9.01], [-3.53, -2.04, 10.8], [-5.3, -1.02, 11.32], [-3.53, -2.04, 12.95], [-5.29, -1.02, 13.47], [-5.29, -3.05, 15.26], [-5.29, -1.02, 17.06], [-3.53, -2.04, 17.58], [-5.29, -1.01, 19.24], [-3.53, -2.04, 19.71], [-5.24, -3.05, 21.51], [-3.68, -1.91, 23.42], [-5.47, -0.81, 23.76], [-7.06, 2.04, 6.65], [-5.3, 1.02, 7.23], [-7.06, -0.0, 9.01], [-5.29, 1.02, 10.8], [-7.06, 2.04, 11.32], [-5.29, 1.02, 12.95], [-7.05, 2.04, 13.47], [-7.05, -0.0, 15.26], [-7.05, 2.04, 17.06], [-5.29, 1.02, 17.58], [-7.05, 2.05, 19.24], [-5.3, 1.0, 19.67], [-7.09, 0.04, 21.51], [-5.09, 1.13, 23.14], [-7.02, 1.77, 24.17], [-3.53, 2.04, 6.65], [-1.77, 1.02, 7.23], [-3.53, -0.0, 9.01], [-1.77, 1.02, 10.8], [-3.53, 2.04, 11.32], [-1.76, 1.02, 12.95], [-3.53, 2.04, 13.47], [-3.53, -0.0, 15.26], [-3.53, 2.04, 17.06], [-1.76, 1.02, 17.58], [-3.54, 2.03, 19.24], [-1.77, 1.02, 19.71], [-3.47, 0.04, 21.58], [-1.57, 1.09, 23.42], [-3.31, 2.19, 24.16], [-5.29, 5.09, 6.65], [-3.53, 4.07, 7.23], [-5.3, 3.05, 9.01], [-3.53, 4.07, 10.8], [-5.3, 5.09, 11.32], [-3.53, 4.07, 12.95], [-5.29, 5.09, 13.47], [-5.29, 3.05, 15.26], [-5.29, 5.09, 17.06], [-3.53, 4.07, 17.58], [-5.28, 5.08, 19.24], [-3.51, 4.08, 19.67], [-5.29, 3.05, 21.51], [-3.72, 4.18, 23.13], [-5.54, 5.2, 24.17], [-7.06, -4.07, 6.65], [-7.06, 4.07, 7.23], [-0.0, -0.0, 9.01], [-7.06, 4.07, 10.8], [-7.06, -4.07, 11.32], [-7.05, 4.07, 12.95], [-7.05, -4.07, 13.47], [0.0, 0.0, 15.26], [-7.05, -4.07, 17.06], [-7.05, 4.07, 17.58], [-7.05, -4.08, 19.24], [-7.07, 4.09, 19.67], [-1.76, 9.1, 21.58], [-7.05, 3.85, 23.13], [-6.78, -4.02, 23.76], [-1.77, 5.09, 6.65], [-7.06, -2.04, 7.23], [-1.77, 3.05, 9.01], [-7.06, -2.04, 10.8], [-1.77, 5.09, 11.32], [-7.05, -2.04, 12.95], [-1.76, 5.09, 13.47], [-1.76, 3.05, 15.26], [-1.76, 5.09, 17.06], [-7.05, -2.04, 17.58], [-1.77, 5.09, 19.24], [-7.06, -2.03, 19.71], [-1.78, 3.0, 21.51], [-7.05, -2.03, 23.16], [-1.85, 4.83, 23.76], [-1.77, -1.02, 6.65], [-1.77, 7.13, 7.23], [-3.53, 6.11, 9.01], [-1.77, 7.13, 10.8], [-1.77, -1.02, 11.32], [-1.76, 7.13, 12.95], [-1.76, -1.02, 13.47], [-3.53, 6.11, 15.26], [-1.76, -1.02, 17.06], [-1.76, 7.13, 17.58], [-1.76, -1.02, 19.25], [-1.76, 7.13, 19.71], [-3.59, 6.13, 21.58], [-1.79, 6.93, 23.42], [-1.76, -1.02, 23.76], [-1.76, -1.01, 36.55], [-0.87, 1.53, 35.8], [-3.52, 1.02, 35.06], [-6.17, 0.51, 33.95], [-0.88, 1.53, 33.05], [-3.53, 1.02, 32.09], [-1.77, -1.02, 31.14], [-0.89, 1.51, 30.2], [-3.52, 1.03, 29.2], [-1.76, -1.02, 28.39], [-0.97, 1.47, 27.25], [-3.56, 1.18, 26.09], [-1.76, -1.02, 25.74], [-6.17, 0.51, 36.55], [-5.28, 3.06, 35.8], [-7.93, 2.55, 35.06], [-1.76, -1.02, 33.95], [-5.29, 3.05, 33.05], [-7.94, 2.54, 32.09], [-6.17, 0.51, 31.14], [-5.29, 3.05, 30.16], [-7.93, 2.53, 29.2], [-6.13, 0.5, 28.29], [-5.29, 3.05, 27.3], [-7.78, 2.5, 26.09], [-6.04, 0.07, 25.55], [-2.64, 3.57, 36.55], [-1.76, 6.11, 35.8], [-4.4, 5.6, 35.06], [-5.29, -4.07, 33.95], [-1.76, 6.11, 33.05], [-4.41, 5.6, 32.09], [-2.65, 3.56, 31.14], [-1.78, 6.12, 30.21], [-4.43, 5.6, 29.2], [-2.66, 3.6, 28.29], [-1.77, 6.21, 27.25], [-4.52, 5.48, 26.09], [-2.33, 3.88, 25.54], [-5.29, -4.07, 36.55], [-4.4, -1.52, 35.8], [-7.05, -2.03, 35.06], [-2.64, 3.57, 33.95], [-4.41, -1.53, 33.05], [-7.06, -2.04, 32.09], [-5.29, -4.08, 31.14], [-4.39, -1.52, 30.2], [-7.06, -2.04, 29.39], [-5.31, -4.11, 28.29], [-4.31, -1.58, 27.25], [-7.06, -2.04, 26.78], [-5.73, -3.96, 25.55]], "relaxed_positions_A": [[-5.29, -1.02, 6.65], [-3.53, -2.04, 7.23], [-5.3, -3.06, 9.01], [-3.53, -2.04, 10.8], [-5.3, -1.02, 11.32], [-3.53, -2.04, 12.95], [-5.29, -1.02, 13.47], [-5.29, -3.05, 15.26], [-5.29, -1.02, 17.06], [-3.53, -2.04, 17.58], [-5.28, -1.01, 19.2], [-3.53, -2.04, 19.74], [-5.24, -3.05, 21.48], [-3.67, -1.93, 23.48], [-5.49, -0.84, 23.72], [-7.06, 2.04, 6.65], [-5.3, 1.02, 7.23], [-7.06, -0.0, 9.01], [-5.29, 1.02, 10.8], [-7.06, 2.04, 11.32], [-5.29, 1.02, 12.95], [-7.05, 2.04, 13.47], [-7.05, 0.0, 15.26], [-7.05, 2.04, 17.06], [-5.29, 1.02, 17.58], [-7.05, 2.05, 19.21], [-5.3, 1.0, 19.71], [-7.08, 0.04, 21.48], [-5.09, 1.15, 23.19], [-6.96, 1.73, 24.17], [-3.53, 2.04, 6.65], [-1.77, 1.02, 7.23], [-3.53, -0.0, 9.01], [-1.77, 1.02, 10.8], [-3.53, 2.04, 11.32], [-1.76, 1.02, 12.95], [-3.53, 2.04, 13.47], [-3.53, 0.0, 15.26], [-3.53, 2.04, 17.06], [-1.76, 1.02, 17.58], [-3.54, 2.04, 19.21], [-1.77, 1.02, 19.74], [-3.48, 0.04, 21.56], [-1.59, 1.09, 23.49], [-3.3, 2.27, 24.17], [-5.29, 5.09, 6.65], [-3.53, 4.07, 7.23], [-5.3, 3.05, 9.01], [-3.53, 4.07, 10.8], [-5.3, 5.09, 11.32], [-3.53, 4.07, 12.95], [-5.29, 5.09, 13.47], [-5.29, 3.05, 15.26], [-5.29, 5.09, 17.06], [-3.53, 4.07, 17.58], [-5.28, 5.08, 19.21], [-3.51, 4.08, 19.71], [-5.29, 3.06, 21.53], [-3.74, 4.19, 23.2], [-5.61, 5.17, 24.17], [-7.06, -4.07, 6.65], [-7.06, 4.07, 7.23], [-0.0, -0.0, 9.01], [-7.06, 4.07, 10.8], [-7.06, -4.07, 11.32], [-7.05, 4.07, 12.95], [-7.05, -4.07, 13.47], [0.0, 0.0, 15.26], [-7.05, -4.07, 17.06], [-7.05, 4.07, 17.58], [-7.05, -4.08, 19.2], [-7.07, 4.09, 19.71], [-1.75, 9.11, 21.56], [-7.04, 3.83, 23.2], [-6.8, -3.99, 23.72], [-1.77, 5.09, 6.65], [-7.06, -2.04, 7.23], [-1.77, 3.05, 9.01], [-7.06, -2.04, 10.8], [-1.77, 5.09, 11.32], [-7.05, -2.04, 12.95], [-1.76, 5.09, 13.47], [-1.76, 3.05, 15.26], [-1.76, 5.09, 17.06], [-7.05, -2.04, 17.58], [-1.77, 5.09, 19.2], [-7.05, -2.04, 19.72], [-1.78, 3.01, 21.48], [-7.05, -2.04, 23.13], [-1.82, 4.83, 23.72], [-1.77, -1.02, 6.65], [-1.77, 7.13, 7.23], [-3.53, 6.11, 9.01], [-1.77, 7.13, 10.8], [-1.77, -1.02, 11.32], [-1.76, 7.13, 12.95], [-1.76, -1.02, 13.47], [-3.53, 6.11, 15.26], [-1.76, -1.02, 17.06], [-1.76, 7.13, 17.58], [-1.76, -1.02, 19.22], [-1.76, 7.13, 19.74], [-3.58, 6.13, 21.56], [-1.79, 6.95, 23.5], [-1.77, -1.02, 23.73], [-1.77, -1.03, 36.54], [-0.89, 1.51, 35.79], [-3.53, 1.0, 35.05], [-6.18, 0.49, 33.94], [-0.89, 1.51, 33.04], [-3.54, 1.0, 32.09], [-1.78, -1.04, 31.13], [-0.89, 1.51, 30.21], [-3.5, 1.06, 29.22], [-1.78, -1.03, 28.38], [-0.97, 1.43, 27.25], [-3.56, 1.24, 26.11], [-1.77, -1.02, 25.74], [-6.18, 0.5, 36.54], [-5.29, 3.04, 35.79], [-7.94, 2.53, 35.05], [-1.77, -1.03, 33.94], [-5.3, 3.04, 33.04], [-7.95, 2.53, 32.09], [-6.19, 0.49, 31.13], [-5.3, 3.05, 30.19], [-7.93, 2.51, 29.22], [-6.12, 0.51, 28.31], [-5.29, 3.05, 27.37], [-7.73, 2.47, 26.11], [-6.0, 0.02, 25.54], [-2.65, 3.55, 36.54], [-1.77, 6.09, 35.79], [-4.41, 5.59, 35.05], [-5.3, -4.09, 33.94], [-1.77, 6.09, 33.04], [-4.42, 5.58, 32.09], [-2.66, 3.54, 31.13], [-1.77, 6.12, 30.2], [-4.45, 5.59, 29.23], [-2.67, 3.61, 28.3], [-1.79, 6.24, 27.24], [-4.58, 5.46, 26.12], [-2.3, 3.96, 25.54], [-5.3, -4.09, 36.54], [-4.41, -1.54, 35.79], [-7.06, -2.05, 35.05], [-2.66, 3.55, 33.94], [-4.42, -1.55, 33.04], [-7.07, -2.06, 32.09], [-5.3, -4.09, 31.13], [-4.4, -1.53, 30.2], [-7.05, -2.05, 29.38], [-5.31, -4.12, 28.3], [-4.29, -1.54, 27.24], [-7.06, -2.03, 26.82], [-5.8, -3.98, 25.54]], "largest_force_eV_per_A": 0.055}, "run_times": ["structure search with the learned potential PET-MAD and D3 (157 atoms): 277 s on 16 vCPUs (AMD EPYC).", "r²SCAN+rVV10 potentials and edges of a bulk crystal in our DFT code (10 atoms): 7 s on 16 vCPUs (Intel Xeon).", "HSE06 band edges of a bulk crystal in our DFT code (10 atoms): 10 s on 16 vCPUs (AMD EPYC).", "r²SCAN+rVV10 relaxation of a slab in our DFT code, 3 runs (52 to 157 atoms): 78 to 394 s each on 16 vCPUs (Intel Xeon).", "r²SCAN+rVV10 single point of a slab in our DFT code, 3 runs (52 to 157 atoms): 53 to 979 s each on 16 vCPUs (Intel Xeon)."]}